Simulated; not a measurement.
{"property": "segregation of a dopant, solute or vacancy to a planar fault", "host": "AlAs", "host_structure": "zinc-blende", "fault": "antiphase boundary on (1 1 0)", "guest": "Cd on a site of Al, at a charge of −1", "series": ["Guests on sites of Al at the antiphase boundary on (1 1 0) in zinc-blende AlAs"], "definition": "A segregation energy is that of the cell with the guest at a site, less that with it at the reference, 9.1 Å from the fault's middle. A negative one means that the fault binds the guest. The two elements change places across the boundary, so that as built like atoms bond, as many of each. As the clean fault relaxed, its two sides moved 0.4 Å sideways from the ideal structure's. The cell has a uniform background of opposite charge, and no free carriers. The record is for this charge alone, which needn't be the stable one.", "method": "r²SCAN, with plane waves and PAW, in a fixed periodic cell of 216 sites, in which the faults lie 18 Å apart and the guest 11.4 Å from its images. The learned potential PET-MAD, which knows no charge, relaxed 20 starts, with the guest or its neighbours pushed off each site. r²SCAN relaxed every atom, from each ideal site, shaken and without symmetry. The plane waves faded out smoothly about a cutoff of 390 eV, with Gaussian smearing of 0.01 eV, and energies are taken to zero width. The k-mesh was 2×2×1, shifted off Γ. The DFT code's search for lower electronic states ran on each final structure, and included magnetic ones. HSE06 and PBEsol repeated the main sites as single points on r²SCAN's structures, at 300 and 300 eV. The structures were scaled by 0.999 for PBEsol, which brings the pure host to that functional's own volume. There is no spin–orbit coupling, and no vibration or temperature. Neighbours are listed out to 3.00 Å, or to 1.22 times the nearest one's distance if that is more.", "known_errors": "No segregation energy has been checked against a measurement. Wider or longer cells moved ten guests' energies by 0.003 eV (3%) on average, and at most by 0.019. A search with about three times the starts, and harder shakes, changed one of 32 cases drawn at random by over 0.01 eV: an interstitial H, by 0.08. None of those guests had a lone pair.", "doubts": ["Some of these results are doubtful; see the notes after them."], "segregation_energy_on_the_site_nearest_the_fault's_middle_eV": {"r2SCAN": 0.102, "HSE06": 0.131, "PBEsol": 0.046}, "agreement": "The methods agree on the sign. They span 0.085, or 91% of their mean size.", "lowest_site_near_the_fault": {"height_ang": -3.05, "segregation_energy_eV": {"r2SCAN": -0.106, "HSE06": -0.11, "PBEsol": -0.104}}, "sites": [{"height_ang": -0.99, "segregation_energy_eV": {"r2SCAN": 0.102, "HSE06": 0.131, "PBEsol": 0.046}, "r2SCAN": {"without_the_guest": {"neighbours_ang": "1 As at 2.462, 2 As at 2.484, 1 Al at 2.539"}, "neighbours_ang": "1 Al at 2.511, 1 As at 2.610, 2 As at 2.623", "move_off_the_site_ang": 0.11, "gap_on_a_mesh_that_misses_the_band_edges_eV": 0.92}}, {"height_ang": -3.05, "segregation_energy_eV": {"r2SCAN": -0.106, "HSE06": -0.11, "PBEsol": -0.104}, "r2SCAN": {"without_the_guest": {"neighbours_ang": "2 As at 2.451, 1 As at 2.470, 1 As at 2.492"}, "neighbours_ang": "2 As at 2.592, 2 As at 2.615", "move_off_the_site_ang": 0.02, "gap_on_a_mesh_that_misses_the_band_edges_eV": 1.18}}, {"height_ang": -5.09, "segregation_energy_eV": {"r2SCAN": 0.033}, "r2SCAN": {"without_the_guest": {"neighbours_ang": "1 As at 2.444, 3 As at 2.457"}, "neighbours_ang": "4 As at 2.591", "move_off_the_site_ang": 0.02, "gap_on_a_mesh_that_misses_the_band_edges_eV": 1.26}}, {"height_ang": -7.07, "segregation_energy_eV": {"r2SCAN": -0.079}, "r2SCAN": {"without_the_guest": {"neighbours_ang": "2 As at 2.458, 2 As at 2.467"}, "neighbours_ang": "2 As at 2.595, 2 As at 2.611", "move_off_the_site_ang": 0.03, "gap_on_a_mesh_that_misses_the_band_edges_eV": 1.4}}, {"height_ang": 9.09, "role": "the reference", "stands_at_eV": 0.0, "r2SCAN": {"without_the_guest": {"neighbours_ang": "2 As at 2.453, 2 As at 2.460"}, "neighbours_ang": "4 As at 2.593", "move_off_the_site_ang": 0.0, "gap_on_a_mesh_that_misses_the_band_edges_eV": 1.48}}], "clean_fault_r2SCAN": {"energy_mJ_per_m2": 978, "expansion_along_the_normal_ang": 0.1, "volume_for_each_site_ang3": 23.02}, "perfect_crystal_r2SCAN": {"space_group": "F-43m (216)", "unstrained_cell_to_which_the_indices_refer": {"a_ang": 5.679, "b_ang": 5.679, "c_ang": 5.679, "alpha": 90.0, "beta": 90.0, "gamma": 90.0}, "bulk_modulus_at_fixed_shape_and_sites_GPa": 76, "unstrained_gap_eV": 1.81}, "structures_r2SCAN": {"about": "The atoms are those nearest the guest, in Å from it, with z along the fault's normal.", "cell_ang": [[0.0, 11.358, 0.0], [-12.047, 0.0, 0.0], [0.0, 0.0, 36.341]], "at_a_height_of_-0.99_ang": ["Cd 0.000 0.000 0.000", "Al 0.000 -1.561 1.967", "As 0.001 -1.257 -2.288", "As -2.058 1.617 -0.157", "As 2.059 1.617 -0.157", "Al -1.992 -2.598 -2.144", "Al 1.995 -2.598 -2.144", "As -2.025 2.748 2.015", "As 2.028 2.748 2.015", "Al -3.994 0.129 -0.064", "Al 3.996 0.130 -0.064", "As 0.001 -0.229 4.049", "As 2.025 -2.995 2.036", "As -2.024 -2.995 2.036", "Al 0.001 0.216 -4.178", "Al -2.029 3.111 -2.099", "Al 2.031 3.111 -2.099"], "at_the_reference": ["Cd 0.000 0.000 0.000", "As 2.105 -1.512 0.000", "As -2.105 -1.512 0.000", "As 0.000 1.503 -2.115", "As 0.000 1.503 2.115", "Al -4.011 -0.034 0.000", "Al 0.000 0.019 -4.012", "Al 4.011 -0.035 0.000", "Al 0.000 0.019 4.013", "Al 2.001 2.852 -2.042", "Al -2.000 2.852 -2.042", "Al 2.001 2.852 2.043", "Al -2.000 2.852 2.043", "Al -2.031 -2.866 -2.004", "Al 2.032 -2.866 -2.004", "Al 2.032 -2.866 2.004", "Al -2.031 -2.866 2.004"]}, "notes_on_the_results": {"doubts": ["The two farthest sites differ by 0.079 eV, or 75% of the largest energy near the fault, so the reference is that uncertain."]}, "run_times": ["r²SCAN relaxation of the perfect crystal, in the DFT code (2 atoms): 7 s on 8 vCPUs (AMD EPYC).", "a search of a boundary's structures on the learned potential PET-MAD (36 atoms): 32 s on 16 vCPUs (AMD EPYC).", "r²SCAN relaxation of a fault, with single points of it and of the perfect crystal, in the DFT code (36 atoms): 266 s on 16 vCPUs (AMD EPYC).", "a search of a guest's sites and forms on the learned potential PET-MAD (216 atoms): 153 s on 16 vCPUs (AMD EPYC).", "r²SCAN runs of the wide cell without a guest, in the DFT code, 2 runs (216 atoms): 17 to 139 s each on 16 vCPUs (AMD EPYC).", "r²SCAN relaxation and single point of a guest at one site, in the DFT code, 5 runs (216 atoms): 261 to 361 s each on 16 vCPUs (AMD EPYC).", "HSE06 single points on r²SCAN's structures, in the DFT code (216 atoms): 72 s on one H200.", "PBEsol search for the perfect crystal's volume, in the DFT code (2 atoms): 4 s on 8 vCPUs (AMD EPYC).", "PBEsol single points on r²SCAN's structures, in the DFT code, 3 runs (216 atoms): 95 to 149 s each on 16 vCPUs (AMD EPYC)."]}